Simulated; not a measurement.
{"formula": "MnTaS4", "space_group": "Pmn2_1", "property": "magnetic ground state among collinear orders", "method": {"name": "r²SCAN+rVV10", "program": "dft", "known_error": "On metals of V to Ni other than oxides and halides in our tests, it told rightly whether a magnet has a net moment or is an antiferromagnet in 82 of 96, made strong magnets' net moments 14% too large on average, and gave moments to 13 of 22 that have no magnetic order. Its competing phases and elements may have used one too. Put on one zero, their energies agreed within 0.13 meV per atom in nine of ten, but about one magnetic run in fifty ended in another state."}, "notes": ["The moments are spins alone, and a site's is that within a sphere whose radius is about 0.4 of its atom's shortest bond.", "A label such as Mn1 counts that element's sites, in the structure's order.", "The values with spin–orbit coupling rest on a further run, with no atom moved and the spins started along c. All the others leave it out.", "The polarisation is averaged over about 0.1 eV.", "Moments that are too large can reverse the polarisation's sign, as they do in iron.", "In our tests, without rVV10, r²SCAN made most magnetic metals' net moments too large, a few by over half. A weak moment can be several times too large, and even a large one may not be real.", "Without a U, r²SCAN+rVV10 can turn an insulating sulfide or selenide with moments into a metal, as r²SCAN did GaV₄S₈ in our tests, though most such metals had no gap in HSE06 either."], "caution": "Some of these results are doubtful; see the notes after them.", "values": {"magnetic_order": "ferromagnetic", "kind_of_order_is_decided_in_this_method": false, "net_moment_μB_per_formula_unit": 2.98, "magnetisation_T": 0.3, "site_moments_μB": {"Mn1": 2.97, "Mn2": 2.99, "S1": -0.12, "S6": -0.05, "S7": -0.12, "S8": -0.05}, "spin_polarisation_at_fermi_level_percent": 5, "with_spin_orbit": {"sizes_of_spin_moments_μB": {"Mn": 2.97}, "net_spin_moment_μB_per_formula_unit": 2.95}, "without_it_on_the_same_k_points": {"sizes_of_spin_moments_μB": {"Mn": 2.97}, "net_spin_moment_μB_per_formula_unit": 2.95}, "list_of_orders": [{"order": "spins opposed in none of the Mn1–Mn2 pairs at 3.36 Å, all of the Mn1–Mn1 pairs at 6.17 Å and none of the Mn1–Mn2 pairs at 8.89 Å", "energy_meV_per_magnetic_atom": -0.2}, {"order": "parallel spins", "energy_meV_per_magnetic_atom": 0}, {"order": "spins opposed in none of the Mn1–Mn2 pairs at 3.36 Å, none of the Mn1–Mn1 pairs at 6.17 Å and all of the Mn1–Mn2 pairs at 8.89 Å", "energy_meV_per_magnetic_atom": 1.9}, {"order": "spins opposed in all of the Mn1–Mn2 pairs at 3.36 Å, none of the Mn1–Mn1 pairs at 6.17 Å and all of the Mn1–Mn2 pairs at 8.89 Å", "energy_meV_per_magnetic_atom": 22}]}, "structure": {"cell": {"a": 3.366, "b": 11.644, "c": 11.723}, "sites": [["Mn", "2a", 0, 0.0382, 0], ["Mn", "2a", 0, 0.2115, 0.4984], ["Ta", "2a", 0, 0.5316, 0.9969], ["Ta", "2a", 0, 0.7072, 0.5012], ["S", "2a", 0, 0.0448, 0.3891], ["S", "2a", 0, 0.1998, 0.8784], ["S", "2a", 0, 0.3715, 0.1331], ["S", "2a", 0, 0.374, 0.6192], ["S", "2a", 0, 0.5464, 0.3655], ["S", "2a", 0, 0.7097, 0.8818], ["S", "2a", 0, 0.8714, 0.1095], ["S", "2a", 0, 0.884, 0.6175]], "relaxed_in": "r²SCAN+rVV10", "starting_structure": "a guess, made by putting other elements into another crystal's structure, and relaxing or resizing it with learned potentials"}, "ground_state": {"method": "r²SCAN+rVV10", "program": "dft", "energy_above_hull_meV_per_atom": 32}, "notes_on_the_results": {"notes": ["By their coarse meshes of k-points, the list's energies can be several meV off.", "The magnetic order is undecided, since the lowest states are too close to rank with confidence. One of them has opposed spins and no net moment, and the values are for another.", "This is the lowest state found from 21 collinear starts. The list's distances and energies, per Mn, are from rougher runs with fewer k-points, on the structure relaxed from parallel spins. With the two compared states relaxed and with the full k-points, the best other state lies within 0.1 meV per Mn of it. The list leaves out further states, from +3.2 up."]}}